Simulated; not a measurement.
{"formula": "LaBiRu2O7", "space_group": "Imma", "property": "dielectric response", "method": {"name": "PBEsol+U (U = 3.5 eV on Ru) perturbation theory, at 0 K, in its magnetic order", "program": "dft", "known_error": "In our tests of PBEsol on magnetic insulators, nearly all with a U, the electronic permittivity was typically 17% above the measured one (17 crystals, whose mean errors ran from 5 to 40%), and the static one typically 15% off, mostly too high, and at worst by about 43% (19, many measured at room temperature), but no tested crystal had a moment on a 4d or 5d metal."}, "notes": ["HSE06, or a U, can also open a gap in a crystal that is really a metal, and an insulator's response then doesn't apply to it.", "The indices and the reflectance, at normal incidence, hold well below the gap and above the vibrations, and the polarisability is by Clausius and Mossotti's relation. A single permittivity is a mean over directions, and the single index and the reflectance follow from the mean electronic permittivity. The principal indices are listed lowest first, and the birefringence is their spread.", "Tensors have x along a and y in the plane of a and b, and a Born tensor is that of the atom at its site's listed position, with a row for each direction of the field. An element's sites are numbered in the structure's order.", "The listed frequencies are harmonic, at Γ and transverse, with each degenerate set given once, and a negative one is imaginary. Stability away from Γ wasn't calculated.", "The remaining notes are on the crystal's structure and ground state.", "Without a U, r²SCAN can turn an insulating oxide or halide with moments into a metal.", "The magnetic orders were compared without spin–orbit coupling, which is strong on Ru, and can change which is lowest.", "r²SCAN can give a metal moments that are too large, or that the real one lacks, and can choose the wrong order."], "caution": "Some of these results are doubtful; see the notes after them.", "values": {"static_permittivity": null, "electronic_permittivity": 10.0, "ionic_permittivity": null, "refractive_index": 3.16, "principal_refractive_indices": [3.022, 3.103, 3.354], "birefringence": 0.332, "reflectance_below_the_gap": 0.27, "electronic_polarisability_Å3_per_formula_unit": 25.0, "static_permittivity_tensor": null, "electronic_permittivity_tensor": [[9.14, 0, 0], [0, 11.3, 0], [0, 0, 9.63]], "born_charges_e": [{"site": "La", "mean": 4.19, "tensor": [[3.86, 0, 0], [0, 4.26, 0.22], [0, 0.49, 4.45]]}, {"site": "Bi", "mean": 4.98, "tensor": [[5.53, 0, 0.3], [0, 4.79, 0], [0.17, 0, 4.61]]}, {"site": "Ru1", "mean": 5.11, "tensor": [[5.7, 0, 0], [0, 4.33, -1.84], [0, -0.92, 5.31]]}, {"site": "Ru2", "mean": 5.14, "tensor": [[4.51, 0, -1.08], [0, 6.56, 0], [-0.84, 0, 4.34]]}, {"site": "O1", "mean": -3.05, "tensor": [[-3.58, 0, 0], [0, -2.58, 0], [0, 0, -3.01]]}, {"site": "O2", "mean": -2.75, "tensor": [[-2.46, 0, 0], [0, -4.07, 0], [0, 0, -1.72]]}, {"site": "O3", "mean": -2.65, "tensor": [[-4.22, 0, 0], [0, -1.83, 0], [0, 0, -1.9]]}, {"site": "O4", "mean": -2.74, "tensor": [[-2.34, -0.48, -0.98], [-0.57, -2.87, -0.47], [-0.87, -0.77, -3.02]]}], "infrared_active_frequencies_cm-1": [-42, 9, 74, 89, 99, 99, 114, 119, 130, 164, 193, 224, 226, 238, 241, 244, 251, 264, 278, 299, 328, 330, 340, 346, 404, 432, 439, 449, 454, 464, 508, 520, 526, 555, 560], "permittivity_that_each_adds": null, "other_optical_frequencies_cm-1": [25, 82, 145, 179, 231, 234, 254, 288, 295, 305, 312, 320, 353, 388, 395, 404, 444, 455, 474, 501, 514, 527, 531, 542, 568, 663, 664, 670], "highest_polar_longitudinal_frequency_cm-1": 625}, "structure": {"cell": {"a": 7.311, "b": 7.422, "c": 10.391}, "sites": [["La", "4a", 0, 0, 0], ["Bi", "4c", 0.25, 0.25, 0.25], ["Ru", "4b", 0, 0, 0.5], ["Ru", "4d", 0.25, 0.25, 0.75], ["O", "4e", 0, 0.25, 0.127], ["O", "4e", 0, 0.25, 0.4245], ["O", "4e", 0, 0.25, 0.832], ["O", "16j", 0.1985, 0.0457, 0.6278]], "relaxed_in": "r²SCAN", "starting_structure": "a guess, made by putting other elements into another crystal's structure, and relaxing or resizing it with learned potentials"}, "ground_state": {"method": "r²SCAN", "program": "dft", "energy_above_hull_meV_per_atom": 15, "magnetic_order": "ferrimagnetic", "kind_of_order_is_decided_in_this_method": false}, "notes_on_the_results": {"notes": ["In r²SCAN the gap is under 0.3 eV, so the crystal was relaxed again in PBEsol+U, with a U of 3.5 eV on Ru. These results are for that crystal, and the structure that is given is the one from which it began. The new cell is 0.9% smaller, and its gap on the k-mesh is 0.52 eV.", "The least direct gap is only 0.69 eV in PBEsol+U, whose gaps are usually too narrow, and spin–orbit coupling is left out, so the electronic permittivity and the figures that follow from it may be far off.", "The static permittivity is too unsure to count as a result. A vibration at Γ is imaginary, at 42i cm⁻¹, so in PBEsol+U the crystal would distort, unless zero-point motion or heat holds it. The ions' response holds only at a minimum. Moving the atoms along the vibration at 42i cm⁻¹ would lower the space group to Ima2. From the electrons and the real vibrations alone, the static permittivity would be 29.2 along a, 601 along b and 27.6 along c, with a mean of 219. That leaves out a polar vibration that came out imaginary or at zero, so a real crystal's value may be far higher for a field along that vibration's dipole.", "The lowest optical vibration's kinetic energy is 81% Bi, and the highest one's 100% O.", "The crystal has no gap in r²SCAN, and a separate run found one of 0.79 eV in HSE06. Spin–orbit coupling, which is left out, may narrow or close this gap. In our tests on 266 insulators with bismuth, it took 0.45 eV off the gap in the median, and up to 1.7.", "The structure's symmetry forbids piezoelectricity."]}, "run_times": {"this_property": ["PBEsol+U single point, 9 runs (22 atoms, spin-polarised): from 17 s (3×3×3 k-mesh, light settings) to 54 s (5×5×5 k-mesh) on 4 vCPUs (Intel Xeon), summing to 5.3 min.", "PBEsol+U single point (22 atoms, 192 k-points, spin-polarised): 24 s on 16 vCPUs (Intel Xeon).", "PBEsol+U search for the lowest filling of the orbitals, 2 runs (22 atoms, 2×2×2 k-mesh, spin-polarised, light settings): 17 s to 6.1 min each on 4 vCPUs (Intel Xeon).", "PBEsol+U relaxation (22 atoms, 4×4×4 k-mesh, spin-polarised, 5 steps): 25 s on 16 vCPUs (Intel Xeon).", "PBEsol+U single point with band energies, 2 runs (22 atoms, 5×5×5 k-mesh, spin-polarised): 16 s (bands at 50 k-points) and 17 s (bands at 98 k-points) on 16 vCPUs (AMD EPYC).", "PBEsol+U DFPT Γ-point phonons, permittivity and Born charges with their ground state (22 atoms, 5×5×5 k-mesh, 10×10×10 k-mesh for the field's response in a reduced basis, spin-polarised): 27 min on 32 vCPUs (Intel Xeon).", "Together these used 16 vCPU-hours."]}}